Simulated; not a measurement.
{"formula": "Y5Rh4Si10", "space_group": "P4/mbm", "property": "electric field gradients and quadrupole couplings", "method": {"name": "r²SCAN", "program": "dft", "known_error": "In our tests on 74 crystals, 83 quadrupole couplings of various elements lay typically 10% from the measured ones, and within 25% four times in five, though small ones can be far off."}, "notes": ["The gradients are for atoms at rest. Vzz is the tensor's principal value of largest size. A site's number counts its element's sites in the structure's order."], "caution": "Some of these results are doubtful; see the notes after them.", "values": {"sites": {"Y1": {"Vzz_1e21_V_per_m2": 4.91, "asymmetry": 0.0}, "Y2": {"Vzz_1e21_V_per_m2": -2.84, "asymmetry": 0.56}, "Y3": {"Vzz_1e21_V_per_m2": 3.42, "asymmetry": 0.3}, "Rh": {"Vzz_1e21_V_per_m2": -2.86, "asymmetry": 0.42, "Vzz_axis": "at right angles to c"}, "Si1": {"Vzz_1e21_V_per_m2": -1.3, "asymmetry": 0.08}, "Si2": {"Vzz_1e21_V_per_m2": -4.43, "asymmetry": 0.1}, "Si3": {"Vzz_1e21_V_per_m2": 6.72, "asymmetry": 0.25}}}, "structure": {"cell": {"a": 12.64, "c": 4.22}, "sites": [["Y", "2a", 0, 0, 0], ["Y", "4h", 0.1125, 0.6125, 0.5], ["Y", "4h", 0.3237, 0.8237, 0.5], ["Rh", "8i", 0.021, 0.244, 0], ["Si", "4g", 0.4339, 0.9339, 0], ["Si", "8i", 0.1614, 0.7983, 0], ["Si", "8j", -0.0029, 0.1603, 0.5]], "relaxed_in": "r²SCAN", "starting_structure": "a guess, made by putting other elements into a known structure and scaling its cell"}, "ground_state": {"method": "r²SCAN", "program": "dft", "energy_above_hull_meV_per_atom": 50, "magnetic_order": "none"}, "notes_on_the_results": {"notes": ["By Löwdin's projections, Rh's d orbitals hold 8.39 electrons, and dxy + dx²−y² − (dxz + dyz)/2 − dz² is −0.04, with z along the axis of Vzz. These counts move charge from anions to cations, so they compare only between sites with like neighbours, and to about 0.03 electron. A positive imbalance makes Vzz more positive, but uneven p orbitals, which aren't counted, often outweigh it.", "At Y1, Y2, Y3, Si1, Si2 and Si3, a coarser mesh of k-points may change the gradient by up to a quarter, or by 0.04 × 10²¹ V/m² where it is small."]}, "run_times": {"this_property": ["r²SCAN single point with electric field gradients, 2 runs (38 atoms): 14 s (144 k-points) and 21 s (80 k-points) on 16 vCPUs.", "r²SCAN single point (38 atoms, 126 k-points): 58 s on 16 vCPUs (Intel Xeon).", "Together these used 25 vCPU-minutes."]}}